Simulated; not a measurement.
{"formula": "GdP7", "space_group": "P2_1/c", "property": "orbital make-up of the electronic states", "method": {"name": "r²SCAN, with Löwdin's projections of the states", "program": "our DFT code", "known_error": "In our tests on 61 crystals, our DFT code and VASP agreed within 0.05 eV on a centre and 1 point on a share nine times in ten, but another choice of orbitals often changes a share by 10 to 60% of itself, and typically moves a centre by 0.1 eV, or by 0.3 for an early metal's d and 0.7 for a metal's p."}, "notes": ["Our DFT code projects the states on free atoms' orbitals, made orthogonal by Löwdin's method, and our own script averages over energy, so counts and shares are approximate.", "A shell's centre is the mean energy of the middle 80% of its filled states, over all its element's atoms, and its marks are the means around their 10% and 90% points. Its count includes its share of the bonds, so a formally empty shell has one too.", "r²SCAN puts Gd's filled 4f states about 3 eV too high, and its empty ones too low.", "Energies are from the valence-band top, and states are counted down to −12 eV, or −17 for Gd 5d and P 3p. A shell may have gaps between its marks, so its centre is a mean and needn't be a level. Weight in a distant band can pull a mark far out, and the centre too.", "The shares of the highest filled and the lowest empty state are means over any states that are degenerate with them. Those within 0.3 eV can differ, since a flatter band nearby can outweigh that state.", "The rest of the states lies in shells that aren't named, such as most elements' outer s, or in no orbital, as between the atoms. Most metals' empty p shells aren't projected on, so their neighbours' counts and shares take in part of that weight.", "The d shell of Gd is wide enough to take in part of the neighbours' states, so its weight in the filled states can be too high.", "These states are calculated without spin–orbit coupling, which would split Gd 4f.", "The remaining notes are on the crystal's structure and ground state.", "r²SCAN can choose the wrong magnetic order, or give one to a crystal that really has none."], "caution": "The crystal's structure or ground state is in some doubt; see the notes after the results.", "structure": {"cell": {"a": 6.832, "b": 11.576, "c": 10.103, "beta": 128.95}, "sites": [["Gd", "4e", 0.1114, 0.1521, 0.2162], ["P", "4e", 0.1647, 0.0128, 0.5056], ["P", "4e", 0.2564, 0.5971, 0.6724], ["P", "4e", 0.284, 0.7201, 0.2502], ["P", "4e", 0.3042, 0.6622, 0.0493], ["P", "4e", 0.3078, 0.0325, 0.909], ["P", "4e", 0.3079, 0.1906, 0.0279], ["P", "4e", 0.3613, 0.1151, 0.7379]], "relaxed_in": "r²SCAN", "starting_structure": "a guess, made by putting other elements into another crystal's structure, and relaxing or resizing it with learned potentials"}, "values": {"filled_shells": {"Gd 5d": {"electrons_per_atom": 1.9, "centre_eV": -2.81, "lower_mark_eV": -9.4, "upper_mark_eV": -0.8}, "Gd 4f": {"electrons_per_atom": 7.1, "centre_eV": -5.24, "lower_mark_eV": -5.3, "upper_mark_eV": -5.2}, "P 3p": {"electrons_per_atom": 3.4, "centre_eV": -4.04, "lower_mark_eV": -10.1, "upper_mark_eV": -1.0}}, "shares_within_0.3_eV_of_the_valence_band_top_percent": {"P 3p": 80, "Gd 5d": 7, "Gd 4f": 2, "the rest": 11}, "shares_within_0.3_eV_of_the_conduction_band_bottom_percent": {"P 3p": 58, "Gd 5d": 13, "Gd 4f": 6, "the rest": 22}, "shares_of_the_highest_filled_state_percent": {"P 3p": 81, "Gd 5d": 5, "Gd 4f": 3, "the rest": 11}, "shares_of_the_lowest_empty_state_percent": {"P 3p": 58, "Gd 5d": 16, "Gd 4f": 3, "the rest": 23}}, "ground_state": {"method": "r²SCAN", "program": "our DFT code", "energy_above_hull_meV_per_atom": 33, "magnetic_order": "antiferromagnetic", "kind_of_order_is_decided_in_this_method": false}, "notes_on_the_results": {"notes": ["The remaining notes are on the crystal's structure and ground state.", "The magnetic order is undecided, since the lowest states are too close to rank with confidence.", "At its size, the gap in r²SCAN is typically 20 to 40% too narrow, by our tests, and can be under half the real one."]}, "run_times": {"this_property": ["Our DFT code, r²SCAN single point with density of states (32 atoms, 60 k-points, 280-point k-mesh for the density of states, spin-polarised): 14 min on 16 vCPUs (Intel Xeon)."]}}